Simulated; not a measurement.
{"formula": "Sc6Cu16Al7", "space_group": "Fm-3m", "property": "a calculation that gave no result", "of": {"calculation": "magnetocrystalline anisotropy", "settings": {"functional": "r2SCAN", "self-consistent": false}}, "method": {"name": "magnetocrystalline anisotropy, for the crystal as relaxed in r²SCAN", "program": "dft"}, "caution": "The crystal's structure or ground state is in some doubt; see the notes after the results.", "structure": {"cell": {"a": 11.899}, "sites": [["Sc", "24e", 0.288, 0, 0], ["Cu", "32f", 0.1205, 0.1205, 0.1205], ["Cu", "32f", 0.3286, 0.3286, 0.3286], ["Al", "4a", 0, 0, 0], ["Al", "24d", 0, 0.25, 0.25]], "relaxed_in": "r²SCAN", "starting_structure": "a guess, made by putting other elements into another crystal's structure, and relaxing or resizing it with learned potentials"}, "ground_state": {"method": "r²SCAN", "program": "dft", "energy_above_hull_meV_per_atom": 0, "magnetic_order": "ferromagnetic", "kind_of_order_is_decided_in_this_method": false}, "notes_on_the_results": {"notes": ["No orbital moments are given, since the spins' response to spin–orbit coupling could not be solved. By its cubic symmetry the crystal has no anisotropy of second order.", "The remaining notes are on the crystal's structure and ground state.", "The magnetic order is undecided, since a rougher run with opposed spins, which are slight within the atomic spheres, ended near or below parallel spins and wasn't followed up. DFT often gives a metal weak moments that the real one lacks, so this one's may not be real."]}, "run_times": {"this_calculation": ["r²SCAN single point with force-theorem magnetic anisotropy, stopped by an error (29 atoms, 5×5×5 k-mesh, spin-polarised): 93 s on 16 vCPUs (Intel Xeon)."]}}